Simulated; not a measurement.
{"series": "Guests on sites of Al at the antiphase boundary on (1 1 0), with a shift of 1/2[1 -1 1] in B2 IrAl", "what_changes": "the guest", "about": "These values are gathered from the members' own records, and the series may have further members that aren't given here. A pair of members is compared in the methods that have both. The methods disagree on it if two put it in opposite orders, each by more than any stated margin, and it's otherwise too close to tell if one is within that margin. Signs are counted likewise. A percentage is null where the mean size is within the margin. Agreement between methods doesn't show that they're right.", "quantities": [{"quantity": "the segregation energy on the site nearest the fault's middle, in eV", "methods_and_checks": ["Each energy is against a site far from the fault, and is negative where the fault binds the guest. r²SCAN relaxed a member in our DFT code, with plane waves and PAW, and any other functional is a single point on that structure, scaled to its own volume but for HSE06 and TASK. These segregation energies haven't been checked against measurements."], "members": [{"member": "a vacancy of Al", "note": "The two farthest sites differ by 0.064 eV, or 4% of the largest energy near the fault, so the reference is that uncertain.", "r2SCAN": 1.763, "PBEsol": 1.658, "RPBE": 1.583}, {"member": "Mg on a site of Al", "note": "The two farthest sites differ by 0.027 eV, or 4% of the largest energy near the fault, so the reference is that uncertain.", "r2SCAN": 0.688, "PBEsol": 0.635, "RPBE": 0.596}, {"member": "Si on a site of Al", "note": "The two farthest sites differ by 0.027 eV, or 3% of the largest energy near the fault, so the reference is that uncertain.", "r2SCAN": -0.994, "PBEsol": -0.903, "RPBE": -0.871}, {"member": "Sc on a site of Al", "r2SCAN": 0.072, "PBEsol": 0.117, "RPBE": 0.092}, {"member": "Ti on a site of Al", "r2SCAN": -0.377, "PBEsol": -0.313, "RPBE": -0.296}, {"member": "V on a site of Al", "note": "The guest's moment differs by over 1 μB between sites, so their energies are of unlike magnetic states.", "r2SCAN": -0.269, "PBEsol": -0.628, "RPBE": -0.492}, {"member": "Cr on a site of Al", "r2SCAN": 0.119, "PBEsol": 0.09, "RPBE": 0.122}, {"member": "Mn on a site of Al", "r2SCAN": 0.377, "PBEsol": 0.275, "RPBE": 0.301, "r2SCAN in VASP": 0.376}, {"member": "Fe on a site of Al", "r2SCAN": 0.109, "PBEsol": 0.091, "RPBE": 0.123}, {"member": "Ni on a site of Al", "note": "The two farthest sites differ by 0.030 eV, or 7% of the largest energy near the fault, so the reference is that uncertain. In PBEsol the largest moments at the main sites are 0, 0, 0 and 0 μB, unlike r²SCAN's, so its energies are of another magnetic state. In RPBE the largest moments at the main sites are 0.2, 0.29, 0 and 0.42 μB, unlike r²SCAN's, so its energies are of another magnetic state.", "r2SCAN": 0.446, "PBEsol": 0.535, "RPBE": 0.498}, {"member": "Cu on a site of Al", "note": "The two farthest sites differ by 0.039 eV, or 5% of the largest energy near the fault, so the reference is that uncertain.", "r2SCAN": 0.776, "PBEsol": 0.718, "RPBE": 0.678}, {"member": "Ge on a site of Al", "note": "The two farthest sites differ by 0.026 eV, or 2% of the largest energy near the fault, so the reference is that uncertain.", "r2SCAN": -1.332, "PBEsol": -1.218, "RPBE": -1.182}, {"member": "Zr on a site of Al", "r2SCAN": -0.738, "PBEsol": -0.619, "RPBE": -0.584}, {"member": "Nb on a site of Al", "note": "The two farthest sites differ by 0.028 eV, or 2% of the largest energy near the fault, so the reference is that uncertain.", "r2SCAN": -1.249, "PBEsol": -1.119, "RPBE": -1.04}, {"member": "Mo on a site of Al", "note": "The guest's moment differs by over 1 μB between sites, so their energies are of unlike magnetic states.", "r2SCAN": -1.15, "PBEsol": -1.331, "RPBE": -1.147}, {"member": "Ru on a site of Al", "note": "The guest's moment differs by over 1 μB between sites, so their energies are of unlike magnetic states. In PBEsol the largest moments at the main sites are 0, 0.27 and 0.49 μB, unlike r²SCAN's, so its energies are of another magnetic state.", "r2SCAN": -0.729, "PBEsol": -0.605, "RPBE": -0.575}, {"member": "Pd on a site of Al", "note": "The two farthest sites differ by 0.042 eV, or 9% of the largest energy near the fault, so the reference is that uncertain.", "r2SCAN": 0.175, "PBEsol": 0.193, "RPBE": 0.199}, {"member": "Hf on a site of Al", "r2SCAN": -0.663, "PBEsol": -0.567, "RPBE": -0.543}, {"member": "Ta on a site of Al", "note": "The two farthest sites differ by 0.030 eV, or 2% of the largest energy near the fault, so the reference is that uncertain.", "r2SCAN": -1.232, "PBEsol": -1.105, "RPBE": -1.032}, {"member": "W on a site of Al", "note": "The two farthest sites differ by 0.045 eV, or 2% of the largest energy near the fault, so the reference is that uncertain.", "r2SCAN": -1.874, "PBEsol": -1.717, "RPBE": -1.597}, {"member": "Pt on a site of Al", "note": "The two farthest sites differ by 0.031 eV, or 7% of the largest energy near the fault, so the reference is that uncertain.", "r2SCAN": -0.418, "PBEsol": -0.327, "RPBE": -0.291}], "agreement": {"margin": 0.01, "all methods": {"on_each_member's_sign": {"agree": 21, "disagree": 0}, "on_each_pair's_order": {"agree": 196, "disagree": 9, "too_close_to_tell": 5}}, "PBEsol against r2SCAN": {"on_each_member's_sign": {"agree": 21, "disagree": 0}, "on_each_pair's_order": {"agree": 198, "disagree": 9, "too_close_to_tell": 3}, "mean_difference": 0.0171, "mean_absolute_difference_as_percent_of_the_mean_size": 14.0, "mean_absolute_difference_in_changes_between_members_as_percent_of_their_mean_size": 13.6}, "RPBE against r2SCAN": {"on_each_member's_sign": {"agree": 21, "disagree": 0}, "on_each_pair's_order": {"agree": 202, "disagree": 4, "too_close_to_tell": 4}, "mean_difference": 0.0496, "mean_absolute_difference_as_percent_of_the_mean_size": 15.3, "mean_absolute_difference_in_changes_between_members_as_percent_of_their_mean_size": 15.0}}}, {"quantity": "the segregation energy on the next site, 3.2 Å from the fault's middle, in eV", "methods_and_checks": ["Each energy is against a site far from the fault, and is negative where the fault binds the guest. r²SCAN relaxed a member in our DFT code, with plane waves and PAW, and any other functional is a single point on that structure, scaled to its own volume but for HSE06 and TASK. These segregation energies haven't been checked against measurements."], "members": [{"member": "a vacancy of Al", "note": "The two farthest sites differ by 0.064 eV, or 4% of the largest energy near the fault, so the reference is that uncertain.", "r2SCAN": 1.303, "PBEsol": 1.212, "RPBE": 1.163}, {"member": "Mg on a site of Al", "note": "The two farthest sites differ by 0.027 eV, or 4% of the largest energy near the fault, so the reference is that uncertain.", "r2SCAN": 0.55, "PBEsol": 0.512, "RPBE": 0.484}, {"member": "Si on a site of Al", "note": "The two farthest sites differ by 0.027 eV, or 3% of the largest energy near the fault, so the reference is that uncertain.", "r2SCAN": -0.622, "PBEsol": -0.574, "RPBE": -0.546}, {"member": "Sc on a site of Al", "r2SCAN": 0.114, "PBEsol": 0.122, "RPBE": 0.113}, {"member": "Ti on a site of Al", "r2SCAN": -0.37, "PBEsol": -0.335, "RPBE": -0.312}, {"member": "V on a site of Al", "note": "The guest's moment differs by over 1 μB between sites, so their energies are of unlike magnetic states.", "r2SCAN": -0.164, "PBEsol": -0.511, "RPBE": -0.391}, {"member": "Cr on a site of Al", "r2SCAN": -0.034, "PBEsol": -0.12, "RPBE": -0.065}, {"member": "Mn on a site of Al", "r2SCAN": 0.291, "PBEsol": 0.139, "RPBE": 0.195, "r2SCAN in VASP": 0.295}, {"member": "Fe on a site of Al", "r2SCAN": 0.036, "PBEsol": 0.005, "RPBE": 0.04}, {"member": "Ni on a site of Al", "note": "The two farthest sites differ by 0.030 eV, or 7% of the largest energy near the fault, so the reference is that uncertain. In PBEsol the largest moments at the main sites are 0, 0, 0 and 0 μB, unlike r²SCAN's, so its energies are of another magnetic state. In RPBE the largest moments at the main sites are 0.2, 0.29, 0 and 0.42 μB, unlike r²SCAN's, so its energies are of another magnetic state.", "r2SCAN": 0.348, "PBEsol": 0.338, "RPBE": 0.341}, {"member": "Cu on a site of Al", "note": "The two farthest sites differ by 0.039 eV, or 5% of the largest energy near the fault, so the reference is that uncertain.", "r2SCAN": 0.63, "PBEsol": 0.57, "RPBE": 0.56}, {"member": "Ge on a site of Al", "note": "The two farthest sites differ by 0.026 eV, or 2% of the largest energy near the fault, so the reference is that uncertain.", "r2SCAN": -0.648, "PBEsol": -0.598, "RPBE": -0.567}, {"member": "Zr on a site of Al", "r2SCAN": -0.416, "PBEsol": -0.365, "RPBE": -0.344}, {"member": "Nb on a site of Al", "note": "The two farthest sites differ by 0.028 eV, or 2% of the largest energy near the fault, so the reference is that uncertain.", "r2SCAN": -0.889, "PBEsol": -0.812, "RPBE": -0.759}, {"member": "Mo on a site of Al", "note": "The guest's moment differs by over 1 μB between sites, so their energies are of unlike magnetic states.", "r2SCAN": -0.573, "PBEsol": -0.789, "RPBE": -0.652}, {"member": "Ru on a site of Al", "note": "The guest's moment differs by over 1 μB between sites, so their energies are of unlike magnetic states. In PBEsol the largest moments at the main sites are 0, 0.27 and 0.49 μB, unlike r²SCAN's, so its energies are of another magnetic state.", "r2SCAN": -0.334, "PBEsol": -0.288, "RPBE": -0.255}, {"member": "Pd on a site of Al", "note": "The two farthest sites differ by 0.042 eV, or 9% of the largest energy near the fault, so the reference is that uncertain.", "r2SCAN": 0.416, "PBEsol": 0.361, "RPBE": 0.386}, {"member": "Hf on a site of Al", "r2SCAN": -0.417, "PBEsol": -0.369, "RPBE": -0.349}, {"member": "Ta on a site of Al", "note": "The two farthest sites differ by 0.030 eV, or 2% of the largest energy near the fault, so the reference is that uncertain.", "r2SCAN": -0.915, "PBEsol": -0.834, "RPBE": -0.783}, {"member": "W on a site of Al", "note": "The two farthest sites differ by 0.045 eV, or 2% of the largest energy near the fault, so the reference is that uncertain.", "r2SCAN": -1.332, "PBEsol": -1.219, "RPBE": -1.144}, {"member": "Pt on a site of Al", "note": "The two farthest sites differ by 0.031 eV, or 7% of the largest energy near the fault, so the reference is that uncertain.", "r2SCAN": 0.063, "PBEsol": 0.04, "RPBE": 0.081}], "agreement": {"margin": 0.01, "all methods": {"on_each_member's_sign": {"agree": 20, "disagree": 0, "too_close_to_tell": 1}, "on_each_pair's_order": {"agree": 203, "disagree": 6, "too_close_to_tell": 1}}, "PBEsol against r2SCAN": {"on_each_member's_sign": {"agree": 20, "disagree": 0, "too_close_to_tell": 1}, "on_each_pair's_order": {"agree": 203, "disagree": 6, "too_close_to_tell": 1}, "mean_difference": -0.0263, "mean_absolute_difference_as_percent_of_the_mean_size": 15.9, "mean_absolute_difference_in_changes_between_members_as_percent_of_their_mean_size": 16.6}, "RPBE against r2SCAN": {"on_each_member's_sign": {"agree": 21, "disagree": 0}, "on_each_pair's_order": {"agree": 203, "disagree": 6, "too_close_to_tell": 1}, "mean_difference": 0.00757, "mean_absolute_difference_as_percent_of_the_mean_size": 15.8, "mean_absolute_difference_in_changes_between_members_as_percent_of_their_mean_size": 16.2}}}]}